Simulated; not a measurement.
{"formula": "Hf3NiZn2Al3", "space_group": "P-62m", "property": "plasma frequency and Fermi velocity", "method": {"name": "r²SCAN", "program": "The DFT code and BoltzTraP2 26.3.1", "known_error": "In our tests on 28 metals, its plasma frequencies missed the measured ones by 13% in the median and were mostly too high, most of all in the magnets Fe and FeSn, at 1.7 and 2.6 times the measured."}, "notes": ["BoltzTraP2 interpolated the bands from 288 irreducible k-points. The sums over the Fermi surface are at 300 K, without spin–orbit coupling. The plasma frequency is Drude's, unscreened. All electrons are taken to have one mean free path λ, which isn't calculated. Correlations that make electrons heavier are left out."], "structure": {"cell": {"a": 6.527, "c": 3.969}, "sites": [["Hf", "3f", 0.4092, 0, 0], ["Ni", "1a", 0, 0, 0], ["Zn", "2d", "1/3", "2/3", 0.5], ["Al", "3g", 0.7603, 0, 0.5]], "relaxed_in": "r²SCAN", "starting_structure": "a guess, made by putting other elements into another crystal's structure, and relaxing or resizing it with learned potentials"}, "values": {"plasma_frequency_eV": 3.04, "rms_fermi_velocity_1e5_m_per_s": 4.27, "resistivity_times_mean_free_path_1e-16_ohm_m2": 23.3, "lowest_plasma_frequency_eV": 2.98, "highest_plasma_frequency_eV": 3.07, "resistivity_times_mean_free_path_along_best_axis_1e-16_ohm_m2": 23.2, "resistivity_times_mean_free_path_along_worst_axis_1e-16_ohm_m2": 23.5}, "ground_state": {"method": "r²SCAN", "program": "dft", "energy_above_hull_meV_per_atom": 0, "magnetic_order": "none"}, "notes_on_the_results": {"notes": ["The plasma frequency is 3.07 eV in the ab plane and 2.98 along c, with a root mean square of 3.04. On their own k-mesh, these sums have 0.32 states per eV and atom at the Fermi level.", "The resistivity times λ is 23.2 × 10⁻¹⁶ Ω m² in the ab plane and 23.5 along c, with a harmonic mean of 23.3."]}, "run_times": {"this_property": ["r²SCAN single point with band energies, 2 runs (9 atoms, 360 k-points): 19 s (bands at 56 k-points) and 28 s (bands at 126 k-points) on 4 vCPUs (AMD EPYC).", "r²SCAN single point with band energies, 3 runs (9 atoms, 360 k-points): from 14 s (bands at 288 k-points) to 25 s (bands at 320 k-points) on 16 vCPUs (AMD EPYC), summing to 62 s.", "BoltzTraP2, band interpolation and Boltzmann transport, 3 runs (9 atoms, 5 bands): from 3 s (56 irreducible k-points) to 4 s (288 irreducible k-points) on 4 vCPUs (AMD EPYC), summing to 11 s.", "Together these used 20 vCPU-minutes."]}}